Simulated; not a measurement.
{"formula": "LaIrPdSb2", "space_group": "P4/nmm", "property": "Bader charges", "method": {"name": "r²SCAN, with Bader's analysis of the density", "program": "our DFT code", "known_error": "In our tests on over 100 crystals, our DFT code's and VASP's mean charges of an element differed by 0.01 e in the median, and by about 0.3 e at most, in perchlorates, where our DFT code's match a calculation with all the electrons."}, "notes": ["Sites are numbered by element in the order of the structure's list, and are given only where an element's atoms differ by 0.05 e or more.", "A Bader charge is not an oxidation state: in a salt it's usually smaller, and in an alloy it also counts how the atoms share the space.", "Our own script averages the atoms' charges, and gives any maximum of the density on a bond between two like atoms of a non-metal or metalloid to those atoms.", "Electrons between the atoms, as in an electride, count as an atom's unless the density has a maximum there.", "The values leave out spin–orbit coupling."], "values": {"mean_charges_e": {"La": 1.62, "Ir": -1.29, "Pd": -0.62, "Sb": 0.14}, "charges_of_unlike_sites_e": {"Sb1": 0.36, "Sb2": -0.07}, "mean_basin_volumes_Å3": {"La": 22.7, "Ir": 24.1, "Pd": 21.1, "Sb": 22.1}}, "structure": {"origin_choice": 2, "cell": {"a": 4.64, "c": 10.415}, "sites": [["La", "2c", 0.25, 0.25, 0.2478], ["Ir", "2c", 0.25, 0.25, 0.6159], ["Pd", "2a", 0.75, 0.25, 0], ["Sb", "2b", 0.75, 0.25, 0.5], ["Sb", "2c", 0.25, 0.25, 0.8657]], "relaxed_in": "r²SCAN", "starting_structure": "a guess, made by putting other elements into a known structure and scaling its cell"}, "ground_state": {"method": "r²SCAN", "program": "our DFT code", "energy_above_hull_meV_per_atom": 0, "magnetic_order": "none"}, "run_times": {"this_property": ["Our DFT code, r²SCAN single point with Bader charges (10 atoms, 384 k-points): 23 s on 4 vCPUs (AMD EPYC)."]}}